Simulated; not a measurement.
{"property": "nucleation of a metal on a surface: a small cluster, flat against heaped", "metal": "Rh", "atoms": 2, "substrate": "bare ZrN(100)", "series": ["Rh clusters on bare ZrN(100), by the number of atoms", "Clusters of 2 atoms on bare ZrN(100), by the metal", "Clusters of 2 Rh atoms, by the substrate"], "slab": "The slab was cut from the bulk crystal, with 4 atomic layers. The lowest 2 are held at the bulk's places. Its cell has 104 atoms. ", "method": "Plane-wave PAW DFT, with a dipole correction, a 3×3 k-mesh and 0.15 eV of Gaussian smearing, from which the energies are extrapolated to none. r²SCAN+rVV10 (cutoff 510 eV) chose the structures. RPBE (510 eV) and PBEsol (510 eV) relaxed those again wherever they give a value, with no wider search. All are on r²SCAN+rVV10's lattice. In the DFT code each final energy had a search for lower electronic states with collinear spins, which doesn't try every magnetic order. There is no spin–orbit, zero-point or thermal term, and no vibrations were calculated. The free atom is in each method's lowest state, which needn't be the real atom's.", "search": "The learned potentials PET-MAD-S v1.6.0 and PET-OMat-S v1.0.0 (with D3) and a third one relaxed 350 random, grown and altered starts, and any that split or came within 4.3 Å of its periodic image was dropped. r²SCAN+rVV10 at 450 eV on a 2×2 k-mesh shifted off Γ began to relax 9 of their low structures, and went on with 5, of which 3 had the full settings. A potential also chose some of the relaxations' steps, but every structure here ends on DFT's own forces (at most 0.06 eV/Å, or 0.08 in the other relaxed methods).", "definitions": "A cluster is heaped if an atom sits on top of others, or stands over 1.2 Å above one and clearly further from the slab, so an upright one counts. Any other is called flat, and can be tilted, puckered or even three-dimensional. Either may be a saddle. One under which a bond of the slab has parted counts apart, as reacted. Reactions, alloying and defects weren't searched for. But for their difference, the energies are of the lower of flat and heaped, and a positive binding is a gain.", "known_errors": "This method missed our own marks against measurements. In r²SCAN+rVV10, dimers' binding on metals had a median error of 47% (0.09 eV; always guessing the measured median gives 34%), too strong in 6 of 14, with the right sign in 10 of 11 changes over 0.1 eV. Lone atoms' binding, nearly all on metals, had a median error of 26% (0.53 eV; always guessing the measured median gives 15%), too strong in 21 of 26, with the right sign in 48 of 62 changes over 0.1 eV. Whether the flat cluster of six is the lower gave the observed wetting in 50 of 59 pairs, and wrongly said 'wets' in 9 and 'does not wet' in 0, while guessing that metals alone are wetted gets 50. No nitride, silica or passivated face was among these. A search of twice the effort from another seed, on 25 random pairs of this sort, ended over 0.1 eV lower for 8 of 129 structures and as much higher for 1 (by at most 1.2 eV, or 11% of that one's binding against free atoms). It found 6 forms that the first hadn't, and missed 3. With a denser mesh (and a metal one layer thicker) or a wider sheet, the binding per atom of 12 clusters of four against free atoms moved by at most 0.09 eV (2%). Heaped less flat moved by at most 0.11 eV (10% of its mean size), but for one case whose new search missed the lowest heap, by 2.0 eV.", "doubts": ["Some of these results are doubtful; see the notes after them."], "energies_eV": {"heaped less flat, for the whole cluster (positive if flat is lower)": {"r²SCAN+rVV10": 2.36, "RPBE": 1.75, "PBEsol": 2.49}, "binding per atom, against lone adatoms": {"r²SCAN+rVV10": 0.3, "RPBE": 0.22, "PBEsol": 0.32}, "binding of the last atom, against a lone adatom": {"r²SCAN+rVV10": 0.6, "RPBE": 0.44, "PBEsol": 0.65}, "energy per atom over the bulk metal": {"r²SCAN+rVV10": 0.93, "RPBE": 0.83, "PBEsol": 1.12}, "binding per atom, against free atoms": {"r²SCAN+rVV10": 4.86, "RPBE": 4.15, "PBEsol": 5.56}}, "agreement_on_the_sign": {"heaped less flat, for the whole cluster (positive if flat is lower)": "all 3 methods agree", "binding per atom, against lone adatoms": "all 3 methods agree"}, "structures_in_r²SCAN+rVV10": {"surface_cell_ang": [[11.67, 0.0], [0.0, 11.67]], "flat": {"shape": "a line", "raised_atoms": 0, "distances_between_neighbours_ang": [2.74], "each_atom's_nearest_in_the_slab_ang": ["N 1.97", "N 1.97"], "heights_over_the_clean_slab's_highest_atom_but_H_ang": [1.71, 1.71], "largest_move_of_a_slab_atom_but_H_ang": 0.25, "bader_charge_e": -1.33, "atoms'_Hirshfeld_moments_muB": [0.3, 0.3], "moment_of_the_cell_muB": 0.5, "work_function_eV": 3.1, "binding_within_the_cluster_lifted_off_and_frozen_eV": 1.8, "binding_of_that_frozen_cluster_to_the_slab_eV": 7.92, "distance_to_its_periodic_image_ang": 9.5, "atoms_from_its_middle_ang": ["Rh 1.14 -0.76 0.00", "Rh -1.14 0.76 0.00"], "nearest_slab_atoms_ang": ["N -1.38 0.92 -1.95", "N 1.39 -0.92 -1.95", "Zr -0.92 -1.38 -1.69", "Zr 0.92 1.38 -1.69", "Zr -1.81 3.16 -1.78", "Zr -3.61 0.46 -1.78", "Zr 1.81 -3.16 -1.78", "Zr 3.61 -0.46 -1.78"]}, "heaped": {"shape": "a line", "raised_atoms": 1, "distances_between_neighbours_ang": [2.37], "each_atom's_nearest_in_the_slab_ang": ["N 4.38", "N 2.01"], "heights_over_the_clean_slab's_highest_atom_but_H_ang": [4.08, 1.71], "largest_move_of_a_slab_atom_but_H_ang": 0.3, "bader_charge_e": -0.98, "atoms'_Hirshfeld_moments_muB": [1.9, 0.2], "moment_of_the_cell_muB": 2.1, "work_function_eV": 3.1, "binding_within_the_cluster_lifted_off_and_frozen_eV": 2.33, "binding_of_that_frozen_cluster_to_the_slab_eV": 5.02, "distance_to_its_periodic_image_ang": 11.7, "atoms_from_its_middle_ang": ["Rh 0.01 0.00 1.19", "Rh -0.01 0.00 -1.19"], "nearest_slab_atoms_ang": ["N -0.02 0.00 -3.20", "Zr 2.22 0.45 -2.93", "Zr 0.43 -2.24 -2.93", "Zr -0.47 2.24 -2.93", "Zr -2.26 -0.44 -2.93"]}}, "lone_adatom": {"binding_against_the_free_atom_eV": {"r²SCAN+rVV10": 4.56, "RPBE": 3.94, "PBEsol": 5.23}, "in_r²SCAN+rVV10": {"each_atom's_nearest_in_the_slab_ang": ["N 1.95"], "heights_over_the_clean_slab's_highest_atom_but_H_ang": [1.69], "largest_move_of_a_slab_atom_but_H_ang": 0.25, "bader_charge_e": -0.73, "atoms'_Hirshfeld_moments_muB": [0.0], "moment_of_the_cell_muB": 0.0, "work_function_eV": 2.6}}, "free_atom's_unpaired_electrons": {"r²SCAN+rVV10": 3.0, "RPBE": 3.0, "PBEsol": 3.0}, "bulk_metal_cohesive_energy_eV": {"r²SCAN+rVV10": 5.79, "RPBE": 4.99, "PBEsol": 6.67}, "clean_slab_in_r²SCAN+rVV10": {"work_function_eV": 2.29}, "notes_on_the_results": {"doubts": ["The program questioned the state or energy of the heaped cluster in r²SCAN+rVV10 (density_in_vacuum) and the heaped cluster in RPBE (density_in_vacuum)."]}, "run_times": ["relaxations with a learned potential, and not DFT, 4 runs (105 to 106 atoms): 1 to 10 s each on one shared H100.", "search for a cluster's structures on the learned potential PET-MAD-S v1.6.0, 2 runs (105 to 106 atoms): 234 to 502 s each on 8 vCPUs (AMD EPYC).", "search for a cluster's structures on the learned potential PET-OMat-S v1.0.0, 2 runs (105 to 106 atoms): 167 to 581 s each on 8 vCPUs (AMD EPYC).", "r²SCAN+rVV10 points of a first look at a cluster, in the DFT code, 4 runs (105 to 106 atoms): 162 to 287 s each on 16 vCPUs (AMD EPYC, Intel Xeon).", "r²SCAN+rVV10 points of a first look at a cluster (first steps chosen on PET-MAD-S v1.6.0, corrected to them), in the DFT code, 2 runs (106 atoms): 375 to 474 s each on 16 vCPUs (AMD EPYC).", "r²SCAN+rVV10 points of a first look at a cluster (first steps chosen on PET-OMat-S v1.0.0, corrected to them), in the DFT code, 5 runs (105 to 106 atoms): 142 to 400 s each on 16 vCPUs (AMD EPYC).", "r²SCAN+rVV10 points that relax a cluster (first steps chosen on PET-MAD-S v1.6.0, corrected to them), in the DFT code (106 atoms): 847 s on 16 vCPUs (AMD EPYC).", "r²SCAN+rVV10 points that relax a cluster (first steps chosen on PET-OMat-S v1.0.0, corrected to them), in the DFT code (106 atoms): 1,145 s on 16 vCPUs (AMD EPYC).", "r²SCAN+rVV10 points that relax a cluster, with the search for lower states (first steps chosen on PET-MAD-S v1.6.0, corrected to them), in the DFT code (106 atoms): 833 s on 32 vCPUs (AMD EPYC).", "r²SCAN+rVV10 points that relax a cluster, with the search for lower states, in the DFT code, 2 runs (105 to 106 atoms): 553 to 4,734 s each on 32 vCPUs (AMD EPYC).", "r²SCAN+rVV10 points that relax a cluster, with the search for lower states (first steps chosen on PET-OMat-S v1.0.0, corrected to them), in the DFT code (106 atoms): 2,212 s on 32 vCPUs (AMD EPYC).", "RPBE points that relax a cluster, with the search for lower states (first steps chosen on PET-MAD-S v1.6.0, corrected to them), in the DFT code (106 atoms): 428 s on 32 vCPUs (AMD EPYC).", "PBEsol points that relax a cluster, with the search for lower states (first steps chosen on PET-MAD-S v1.6.0, corrected to them), in the DFT code (106 atoms): 523 s on 32 vCPUs (AMD EPYC).", "r²SCAN+rVV10 single points of a cluster lifted off its slab, with the search for lower states, in the DFT code, 2 runs (2 atoms): 130 to 192 s each on 8 vCPUs (AMD EPYC, Intel Xeon).", "RPBE points that relax a cluster, with the search for lower states (first steps chosen on PET-OMat-S v1.0.0, corrected to them), in the DFT code (106 atoms): 616 s on 32 vCPUs (AMD EPYC).", "PBEsol points that relax a cluster, with the search for lower states (first steps chosen on PET-OMat-S v1.0.0, corrected to them), in the DFT code (106 atoms): 648 s on 32 vCPUs (AMD EPYC).", "r²SCAN+rVV10 relaxation of a clean slab (104 atoms): 687 s on 16 vCPUs (AMD EPYC).", "test of whether clusters break a slab's bonds, on the learned potential PET-MAD-S v1.6.0 (108 atoms): 180 s on 4 vCPUs (AMD EPYC).", "test of whether clusters break a slab's bonds, on the learned potential PET-OMat-S v1.0.0 (108 atoms): 129 s on 4 vCPUs (AMD EPYC).", "drawing of a cluster's random starts, 14 runs (105 to 110 atoms): 2 to 3 s each on 4 vCPUs (AMD EPYC).", "RPBE relaxation of a clean slab, 2 runs (104 atoms): 42 to 784 s each on 16 vCPUs (AMD EPYC).", "RPBE points that relax a cluster, with the search for lower states, in the DFT code (105 atoms): 429 s on 32 vCPUs (AMD EPYC).", "PBEsol relaxation of a clean slab, 2 runs (104 atoms): 45 to 915 s each on 16 vCPUs (AMD EPYC).", "PBEsol points that relax a cluster, with the search for lower states, in the DFT code (105 atoms): 383 s on 32 vCPUs (Intel Xeon).", "r²SCAN+rVV10 single point of a clean slab, with the search for lower states, in the DFT code (104 atoms): 641 s on 16 vCPUs (AMD EPYC).", "r²SCAN+rVV10 states of a free atom in the DFT code (1 atoms): 51 s on 8 vCPUs (AMD EPYC).", "r²SCAN+rVV10 relaxation of a bulk metal in the DFT code (1 atoms): 11 s on 8 vCPUs (AMD EPYC).", "RPBE single point of a clean slab, with the search for lower states, in the DFT code (104 atoms): 380 s on 16 vCPUs (AMD EPYC).", "RPBE states of a free atom in the DFT code (1 atoms): 24 s on 8 vCPUs (AMD EPYC).", "RPBE relaxation of a bulk metal in the DFT code (1 atoms): 8 s on 8 vCPUs (AMD EPYC).", "PBEsol single point of a clean slab, with the search for lower states, in the DFT code (104 atoms): 379 s on 16 vCPUs (AMD EPYC).", "PBEsol states of a free atom in the DFT code (1 atoms): 18 s on 8 vCPUs (AMD EPYC).", "PBEsol relaxation of a bulk metal in the DFT code (1 atoms): 8 s on 8 vCPUs (AMD EPYC)."]}